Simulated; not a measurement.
{"reaction": "MoH2Cp2 + HN(CH3)2 → MoH(N(CH3)2)Cp2 + H2", "what": "Protolysis in the gas: the N(CH3)2 of HN(CH3)2 takes the place of H on Mo, and that leaves with its H.", "abbreviations": {"Cp": "cyclopentadienyl, C5H5"}, "about": "One reaction of two uncharged molecules in the gas. The first is a precursor for atomic layer or chemical vapour deposition, a fragment of one or the product of its earlier exchanges, and the other a co-reactant, etchant, by-product or radical that it may meet. Such reactions run where doses overlap, and are only analogues of those on a surface. The reaction was listed by rule, so the same pair may react faster in another way, and its molecules may never have been made. Each is taken as a monomer, though some, such as BH3 and many of Al's, dimerise. Formulas show which atoms are joined, and no multiple bonds.", "method": {"program": "PySCF 2.15.1, in Gaussian basis sets with density fitting. Elements beyond Kr have scalar-relativistic core potentials, and lighter ones no relativity.", "search": "The learned potential OrbMol-v2 searched each molecule's shapes, conformers and spins. It sought the path from random guesses with the bonds half made, and by drawing the free molecules together, and followed each saddle down on both sides. Isomers of one complex are taken to interconvert freely.", "structures": "The lowest few forms of each molecule and the lowest path's saddles were relaxed in ωB97X-D3(BJ), in def2-TZVP with def2-SVP on C and H. So were that path's intermediates, and the reactants' complex and the deepest one where the potential binds them by over 34 kJ/mol, in one whole spin. That functional also gave the harmonic vibrations (by finite differences), the dipoles, the Mayer bond orders and the Hirshfeld charges, whose free atoms are spherical, spin-restricted Hartree–Fock ones.", "energies": "Single points on those structures in def2-TZVPD, with no counterpoise correction. ωB97M-V is the main method, and each molecule has the spin that is lowest in it. Open shells are unrestricted, and so is a singlet saddle, pair's complex or molecule with a partly filled d shell, where ωB97X-D3(BJ) finds that lower. Those states were tested for stability only in that functional, from which the others start. The d⁰ molecules of Cr, Ru and Os were tested too, unless a doubt says otherwise, but are taken as open shells only where all four functionals prefer that by 8 kJ/mol or more, since exact exchange favours it. Other singlet molecules are restricted and untested. r²SCAN has no exact exchange, and usually puts barriers too low. Spin–orbit coupling is left out, but for the levels of free O, OH and halogen atoms, which are from separate first-order PBE0 runs in our DFT code.", "thermal_terms": "Ideal gases at 1 bar, of rigid rotors with unscaled harmonic vibrations, each in one conformer. The entropy of modes under about 100 cm⁻¹ is damped by Grimme's formula. All the methods share these terms.", "rates": "Transition-state theory from the free reactants over each saddle, with Eckart's tunnelling. That is in series with their meeting, as hard spheres 5 Å across, and with the products' parting, by detailed balance with such a meeting (or for a single product, with its falling apart at kT/h). They're forward rates, in the limit of high pressure, with any complex in a steady state. An error of 10 kJ/mol changes one eightfold at 300 °C. The shared entropies' error can be tenfold too, and isn't in the spread."}, "known_errors": ["Against measurements on small molecules, ωB97M-V missed three of our five marks. Its reaction enthalpies are off by 7 kJ/mol on average (8%) in 27 cases with no transition metal, which passed, and by 20 (24%) in 14 with one, which missed. Its 16 rates of abstraction are off threefold on average, which passed. Its 12 other rates are off twentyfold, and their changes between like cases by 106%, which missed. The worst are its only two of transition metals: Ti(NMe2)4 with NH3 is ten million times too slow, for no known reason, and Fe(CO)4 with H2, which changes spin, 20,000 times too fast. Its 20 activation energies are off by 7 kJ/mol (42%), which missed. In that order CCSD(T), which lacks that Ti case, is off by 6%, 16%, elevenfold, eightfold and 21%. Four more cases have no calculated rate. Nearly all the rates are of silanes and germanes, and none is of Mo, W, Ru, Rh or Ir, nor of an exchange between centres, a silylation, an addition to an oxo or a transfer of O.", "In 47 random cases with a rate, most of them small, a separate search from other random starts gave one over ten times higher in 1 (2%), by 300,000 times, and over ten times lower in 2.", "DFT refines only the potential's lowest saddle for a stage, unless that fails. "], "molecules": {"MoH2Cp2": {"spin": "singlet", "reacting_bonds": ["Mo–H 1.67 Å, order 0.84"], "charges_e": ["Mo +0.35"], "dipole_D": 1.38, "symmetry_number": 2}, "HN(CH3)2": {"spin": "singlet", "reacting_bonds": ["H–N 1.01 Å, order 0.98"], "dipole_D": 1.07, "symmetry_number": 1}, "MoH(N(CH3)2)Cp2": {"spin": "singlet", "reacting_bonds": ["Mo–N 2.06 Å, order 0.84"], "charges_e": ["Mo +0.48"], "dipole_D": 2.07, "symmetry_number": 1}, "H2": {"spin": "singlet", "reacting_bonds": ["H–H 0.76 Å, order 1.00"], "dipole_D": 0.0, "symmetry_number": 2}}, "reaction_enthalpy_at_298_K_kJ_mol": {"ωB97M-V": 53.7, "PW6B95-D3(BJ)": 48.1, "PBE0-D3(BJ)": 56.3, "r²SCAN-D4": 41.8, "range": "14.5 kJ/mol, 29% of their mean size", "signs": "agree"}, "of_which_zero_point_kJ_mol": -21.9, "reaction_entropy_at_298_K_J_mol_K": -50.3, "ωB97M-V_reaction_free_energy_at_1_bar_kJ_mol": {"100 °C": 72.6, "200 °C": 77.3, "300 °C": 81.7, "400 °C": 85.8}, "paths": [{"whole_spin": "singlet", "tries": 184, "path": "The lowest found. A lower one may exist.", "stages": [{"saddle_between": "the reactants' complex and the products' complex, by descents in DFT", "imaginary_mode_cm-1": "533i", "enthalpy_over_the_free_reactants_at_298_K_kJ_mol": {"ωB97M-V": 271.8, "PW6B95-D3(BJ)": 267.4, "PBE0-D3(BJ)": 268.6, "r²SCAN-D4": 257.6, "range": "14.2 kJ/mol, 5% of their mean size", "signs": "agree"}, "of_which_zero_point_kJ_mol": -3.4, "entropy_at_298_K_J_mol_K": -178.3, "parting": ["Mo–H 2.52 Å, order 0.70", "H–N 1.07 Å, order 0.78"], "forming": ["Mo–N 2.25 Å, order 0.41", "H–H 1.52 Å, order 0.25"], "other_bonds_between_the_two": ["Mo–H 2.44 Å, order 0.12"], "charge_on_the_first_reactants_atoms_e": -0.07, "structure_Å": "Mo 0.00 0.00 0.00; C -1.46 1.17 1.96; H -1.67 0.72 2.93; C -0.45 2.06 1.68; H 0.25 2.47 2.40; C -0.38 2.23 0.23; H 0.23 2.96 -0.29; C -1.51 1.57 -0.35; H -1.90 1.69 -1.36; C -2.07 0.78 0.70; H -2.97 0.18 0.62; C -0.31 -2.34 0.43; H -0.35 -2.73 1.44; C 0.85 -2.20 -0.34; H 1.85 -2.48 -0.01; C 0.51 -1.51 -1.55; H 1.17 -1.30 -2.39; C -0.91 -1.28 -1.55; H -1.51 -0.89 -2.37; C -1.40 -1.78 -0.30; H -2.43 -1.80 0.02; H 0.45 0.74 -1.40; H 0.91 -0.68 2.25; C 2.58 1.51 1.17; H 2.05 1.53 2.12; H 3.67 1.49 1.37; H 2.35 2.40 0.58; N 2.19 0.28 0.46; H 2.04 -0.42 1.26; C 3.18 -0.03 -0.57; H 3.12 0.72 -1.37; H 4.20 -0.02 -0.14; H 3.01 -1.02 -1.01"}]}], "rates": {"°C": [100, 200, 300, 400], "log10_rate_constant_cm3_per_molecule_and_s": {"ωB97M-V": [-53.7, -45.5, -40.1, -36.3], "PW6B95-D3(BJ)": [-53.1, -45.0, -39.7, -36.0], "PBE0-D3(BJ)": [-53.3, -45.2, -39.8, -36.0], "r²SCAN-D4": [-51.7, -43.9, -38.8, -35.2], "range": [2.0, 1.6, 1.3, 1.1]}, "ωB97M-V_log10_chance_per_collision": [-44.3, -36.1, -30.8, -27.0], "ωB97M-V_limited_at_300_°C_by": "a saddle", "ωB97M-V_tunnelling_factor_at_the_highest_saddle": [1.2, 1.1, 1.1, 1.1]}, "run_times": ["search over shapes, conformers and spins, with the learned potential OrbMol-v2, 3 runs (2 to 23 atoms): 12 to 127 s each on 4 vCPUs (AMD EPYC, Intel Xeon).", "ωB97X-D3(BJ) relaxations and vibrations, and single points in four functionals, in PySCF (23 atoms): 2,501 s on 8 vCPUs (AMD EPYC).", "ωB97X-D3(BJ) relaxations and vibrations, and single points in four functionals, in PySCF, 2 runs (2 to 10 atoms): 8 to 95 s each on 4 vCPUs (AMD EPYC).", "search over shapes, conformers and spins, with the learned potential OrbMol-v2 (31 atoms): 204 s on 16 vCPUs (Intel Xeon).", "ωB97X-D3(BJ) relaxations and vibrations, and single points in four functionals, in PySCF (31 atoms): 6,204 s on 16 vCPUs (Intel Xeon).", "search for a reaction's path, with the learned potential OrbMol-v2, 2 runs (33 atoms): 2,603 to 3,173 s each on 16 vCPUs (AMD EPYC).", "ωB97X-D3(BJ) saddle search and vibrations, and single points in four functionals, in PySCF (33 atoms): 9,670 s on 16 vCPUs (AMD EPYC)."]}